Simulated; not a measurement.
{"formula": "SrAu6Sn2", "space_group": "P4/mmm", "property": "orbital make-up of the electronic states", "method": {"name": "r²SCAN, with Löwdin's projections of the states", "program": "our DFT code", "known_error": "In our tests on 61 crystals, our DFT code and VASP agreed within 0.05 eV on a centre and 1 point on a share nine times in ten, but another choice of orbitals often changes a share by 10 to 60% of itself, and typically moves a centre by 0.1 eV, or by 0.3 for an early metal's d and 0.7 for a metal's p."}, "notes": ["Our DFT code projects the states on free atoms' orbitals, made orthogonal by Löwdin's method, and our own script averages over energy, so counts and shares are approximate.", "A shell's centre is the mean energy of the middle 80% of its filled states, over all its element's atoms, and its marks are the means around their 10% and 90% points. Its count includes its share of the bonds, so a formally empty shell has one too.", "Energies are from the Fermi level, and states are counted down to −12 eV, or −17 for Sn 5s and Sn 5p. A shell may have gaps between its marks, so its centre is a mean and needn't be a level. Weight in a distant band can pull a mark far out, and the centre too.", "Densities of states are of both spins, and are converged to about 5%, except beside narrow peaks and in dips. Those at the Fermi level are averaged over about 0.1 eV, so beside a steep edge they take in its tail.", "The rest of the states lies in shells that aren't named, such as most elements' outer s, or in no orbital, as between the atoms. Most metals' empty p shells aren't projected on, so their neighbours' counts and shares take in part of that weight.", "The empty d shell of Sr is projected on for the shares, and not for the counts.", "The d shell of Sr is wide enough to take in part of the neighbours' states, so its weight at the Fermi level can be too high.", "These states are calculated without spin–orbit coupling, which would split Au 5d and Sn 5p."], "values": {"filled_shells": {"Au 5d": {"electrons_per_atom": 9.7, "centre_eV": -4.5, "lower_mark_eV": -6.2, "upper_mark_eV": -2.8}, "Sn 5s": {"electrons_per_atom": 1.5, "centre_eV": -8.09, "lower_mark_eV": -10.1, "upper_mark_eV": -2.3}, "Sn 5p": {"electrons_per_atom": 3.2, "centre_eV": -3.49, "lower_mark_eV": -7.0, "upper_mark_eV": -0.7}}, "states_at_the_fermi_level_per_eV_per_atom": 0.27, "mean_states_per_eV_per_atom_in_ranges_from_the_fermi_level": {"−1.5 to 0 eV": 0.34, "−0.3 to 0 eV": 0.28, "0 to 0.3 eV": 0.26, "0 to 1.5 eV": 0.3}, "shares_at_the_fermi_level_percent": {"Sn 5p": 26, "Au 5d": 18, "Sr 4d": 12, "Sn 5s": 6, "the rest": 38}, "states_at_the_fermi_level_per_eV_per_atom_of_its_element": {"Sr 4d": 0.29, "Au 5d": 0.073, "Sn 5s": 0.074, "Sn 5p": 0.31}}, "structure": {"cell": {"a": 4.796, "c": 8.635}, "sites": [["Sr", "1a", 0, 0, 0], ["Au", "1b", 0, 0, 0.5], ["Au", "1d", 0.5, 0.5, 0.5], ["Au", "4i", 0, 0.5, 0.3127], ["Sn", "2h", 0.5, 0.5, 0.1639]], "relaxed_in": "r²SCAN", "starting_structure": "a guess, made by putting other elements into a known structure and scaling its cell"}, "ground_state": {"method": "r²SCAN", "program": "our DFT code", "energy_above_hull_meV_per_atom": 83, "magnetic_order": "none"}, "notes_on_the_results": {"notes": ["Within 1.5 eV of the Fermi level the density of states, per eV and atom and averaged over about 0.1 eV, is highest (0.42) at −1.45 eV. Within 1.5 eV of the Fermi level it is lowest (0.26) at +0.10 eV."]}, "run_times": {"this_property": ["Our DFT code, r²SCAN single point with density of states, 2 runs (9 atoms, 256 k-points, 1,568-point k-mesh for the density of states): 18 to 19 s each on 16 vCPUs (AMD EPYC).", "Of these, the runs added for the analysis of the shells (methods run: r²SCAN) used 5.1 vCPU-minutes.", "Of these, the runs added for the analysis of the Fermi level (methods run: r²SCAN) used 4.8 vCPU-minutes.", "A calculation may also rest on runs that weren't added for it."]}}